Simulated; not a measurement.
{"material": "amorphous Si₁₆Ge₈S₄₉.₄Se₂₆.₆", "family": "chalcogenide glasses", "design": {"Ge": 8, "As": 0, "Sb": 0, "Si": 16, "Ga": 0, "chalcogens": {"S": 65, "Se": 35}}, "nominal_atomic_percent": {"Si": 16, "Ge": 8, "S": 49.4, "Se": 26.6}, "method": "One small cell of this glass, which a learned potential quenched from the melt. r²SCAN-D3 in the DFT code relaxed the atoms without spin, in a cell whose volume the potential had set, and HSE06 was run on the result. A gap lies between a cell's highest filled and lowest empty levels at Γ. The gap without tail states leaves about four orbitals per hundred atoms out of each band. The formation energy is from the elements' crystals, with no correction. The quench is many orders of magnitude faster than any real melt's, and the glass has no hydrogen or pores, so a deposited film may be denser or lighter. This composition may crystallise or unmix when it is really melted. In tests r²SCAN-D3 lowered the potential's resting cells by 20 to 75 meV/atom, so the potential's structures are approximate.", "check_against_measurements": "None of these values has been checked against measurements.", "atoms_in_the_cell": {"Ge": 7, "S": 41, "Se": 22, "Si": 13}, "shows_crystalline_order": false, "formation_energy_ev_per_atom": -0.343, "r2scan_gap_ev": 1.613, "r2scan_gap_without_tail_states_ev": 2.432, "hse06_gap_ev": 2.368, "hse06_gap_without_tail_states_ev": 3.135, "relaxation": {"converged": true, "steps": 38, "energy_change_ev": -3.608, "largest_force_left_ev_per_angstrom": 0.041}, "structure_from_the_learned_potential": {"cubic_cell_side_angstrom": 13.827, "positions_angstrom": {"Ge": [[1.345, 7.013, 7.753], [0.029, 12.812, 6.874], [13.467, 8.81, 11.222], [7.371, 8.793, 9.921], [2.146, 3.42, 7.841], [11.804, 3.67, 12.696], [7.057, 11.093, 0.708]], "S": [[4.239, 7.511, 3.342], [6.843, 9.351, 2.103], [0.054, 0.545, 5.311], [13.692, 10.749, 5.977], [1.16, 3.713, 5.845], [3.952, 2.077, 7.897], [13.485, 2.228, 12.49], [7.612, 0.674, 0.829], [9.65, 9.814, 4.192], [3.177, 1.789, 13.732], [11.275, 6.739, 4.917], [7.706, 6.999, 11.236], [11.895, 7.809, 6.584], [7.986, 3.787, 2.192], [9.959, 1.296, 3.527], [11.643, 12.293, 3.463], [13.786, 9.889, 9.29], [11.634, 2.635, 6.533], [13.201, 1.424, 2.126], [12.263, 5.496, 0.037], [5.165, 8.383, 9.732], [12.334, 12.929, 0.054], [1.534, 7.226, 5.53], [1.957, 12.899, 8.068], [9.057, 0.34, 6.859], [5.165, 10.79, 5.143], [0.439, 2.246, 8.698], [13.096, 8.99, 3.159], [12.068, 13.061, 8.194], [8.734, 3.753, 5.75], [4.994, 7.272, 6.478], [10.122, 7.806, 1.715], [7.66, 6.634, 4.154], [11.354, 4.723, 10.8], [10.497, 1.761, 9.654], [11.346, 8.192, 11.592], [6.852, 1.196, 4.337], [3.2, 10.2, 5.383], [9.288, 11.121, 0.795], [5.393, 4.335, 4.534], [0.495, 6.756, 11.352]], "Se": [[7.294, 0.712, 10.673], [5.995, 10.684, 12.452], [5.539, 6.517, 10.959], [2.696, 12.682, 11.721], [12.85, 6.379, 7.942], [2.627, 10.397, 12.27], [2.462, 13.53, 0.077], [3.214, 0.327, 6.735], [5.811, 11.056, 7.256], [1.959, 9.087, 8.796], [2.789, 5.444, 8.832], [6.044, 13.079, 1.507], [0.411, 10.17, 12.999], [7.757, 2.941, 11.25], [8.574, 8.595, 7.901], [9.508, 13.751, 10.401], [1.053, 12.012, 2.656], [5.722, 3.603, 12.173], [4.483, 1.616, 11.942], [7.879, 10.838, 11.0], [8.127, 10.763, 7.075], [10.306, 2.234, 13.774]], "Si": [[7.489, 4.515, 4.16], [5.583, 6.465, 4.601], [13.27, 11.002, 3.907], [8.733, 1.665, 5.24], [12.296, 6.309, 11.889], [8.957, 9.525, 2.18], [12.364, 1.221, 0.183], [13.711, 2.229, 6.626], [8.05, 1.694, 2.647], [3.452, 8.071, 5.246], [10.926, 0.987, 7.691], [11.079, 8.377, 3.53], [13.003, 13.141, 2.068]]}}, "structure_relaxed_by_dft": {"cubic_cell_side_angstrom": 13.827, "positions_angstrom": {"Ge": [[1.475, 6.945, 7.734], [13.447, 12.957, 7.015], [0.208, 8.749, 11.662], [7.593, 8.769, 10.057], [2.162, 3.341, 7.487], [12.041, 3.566, 12.674], [7.786, 10.898, 0.591]], "S": [[4.185, 7.477, 3.409], [7.2, 8.971, 1.613], [13.328, 0.644, 5.447], [12.999, 10.895, 6.228], [0.916, 3.712, 5.656], [3.833, 1.84, 7.334], [13.626, 2.019, 12.357], [6.905, 0.535, 1.081], [9.669, 9.503, 4.209], [3.342, 1.466, 13.283], [11.332, 6.452, 5.165], [7.504, 6.865, 11.241], [11.771, 7.539, 6.912], [7.238, 3.649, 2.397], [9.594, 1.332, 3.437], [11.514, 12.314, 3.382], [0.435, 9.759, 9.656], [11.46, 3.007, 6.987], [13.274, 1.377, 2.074], [12.756, 5.198, 0.19], [5.421, 9.18, 10.24], [12.586, 12.784, 0.037], [1.49, 7.305, 5.534], [1.748, 12.764, 7.805], [9.282, 0.164, 6.734], [4.958, 11.082, 5.005], [0.571, 2.259, 8.615], [13.085, 9.022, 3.383], [12.051, 13.552, 8.696], [8.419, 3.576, 5.903], [4.926, 7.661, 6.577], [10.409, 7.251, 1.985], [7.484, 6.459, 4.364], [11.661, 4.875, 10.936], [9.881, 2.185, 9.626], [11.917, 8.216, 12.193], [6.59, 0.952, 4.614], [3.06, 10.335, 5.277], [9.962, 10.565, 0.808], [5.051, 4.412, 5.069], [0.935, 6.646, 11.498]], "Se": [[6.489, 1.239, 9.185], [7.255, 11.572, 12.218], [5.282, 6.96, 10.853], [3.123, 12.203, 11.174], [13.039, 6.321, 8.193], [3.223, 10.261, 12.483], [4.511, 13.717, 12.312], [2.917, 0.097, 6.346], [5.675, 11.444, 7.11], [2.308, 8.845, 8.964], [3.008, 5.268, 8.504], [6.606, 12.363, 2.026], [1.115, 9.964, 13.469], [6.08, 3.516, 9.518], [8.258, 8.507, 7.795], [8.395, 0.788, 10.47], [1.008, 11.977, 2.997], [5.365, 3.878, 11.721], [3.122, 3.129, 11.848], [8.911, 10.523, 10.968], [7.882, 10.772, 7.218], [10.482, 2.094, 13.627]], "Si": [[7.085, 4.359, 4.415], [5.42, 6.502, 4.851], [13.049, 11.038, 4.098], [8.545, 1.531, 5.286], [12.76, 6.26, 12.17], [9.266, 9.046, 2.141], [12.53, 1.067, 0.087], [13.471, 2.373, 6.71], [7.573, 1.576, 2.806], [3.382, 8.227, 5.232], [10.718, 1.219, 7.919], [11.204, 8.083, 3.792], [13.051, 13.088, 2.12]]}}, "run_times": ["a learned potential's quench at 0.5 K/ps in LAMMPS, 4 melts to a run, 4 runs (399 to 401 atoms): 3,884 to 4,084 s each on 4 vCPUs (Intel Xeon).", "a learned potential's quench of 6 small cells in LAMMPS (79 atoms): 173 s on 4 vCPUs (AMD EPYC).", "r²SCAN-D3 relaxation, 6 runs (79 to 83 atoms): 74 to 192 s each on 16 vCPUs (AMD EPYC).", "r²SCAN-D3 single point, 6 runs (79 to 83 atoms): 7 to 29 s each on 16 vCPUs (AMD EPYC, Intel Xeon).", "HSE06 single point, 6 runs (79 to 83 atoms): 19 to 78 s each on 16 vCPUs (AMD EPYC, Intel Xeon)."]}